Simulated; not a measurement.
{"series": "Wet etching by HF with H₃O⁺, with 3 further water molecules: Ge(OH)–OGeH₃, with OH or OGeH₃ on the centre", "what_changes": "the number of OGeH₃ groups on the centre", "about": "These values are gathered from the members' own records, and the series may have further members that aren't given here. A pair of members is compared in the methods that have both. The methods disagree on it if two put it in opposite orders, each by more than any stated margin, and it's otherwise too close to tell if one is within that margin. Signs are counted likewise. A percentage is null where the mean size is within the margin. Agreement between methods doesn't show that they're right.", "quantities": [{"quantity": "the free-energy barrier at 25 °C, in kJ/mol, as the largest rise from the separate reactants, their complex or an intermediate", "methods_and_checks": ["Each cluster is a free molecule, whose name gives the bond that breaks after a dash, or as atoms 1 and 2 of its SMILES, and one step's rate isn't a film's etch rate. The functionals' values are def2-TZVPD single points by PySCF 2.15.1, in SMD water unless another continuum is named, on B3LYP-D4's structures, which a learned potential proposed, and with B3LYP-D4's vibrations. Any CCSD(T) is Psi4 1.11's DLPNO, with MP2's correction to the basis limit and ωB97M-V's solvation. The separate reactants are the cluster alone, and the etchant with its waters, each at 1 mol/L but for water, which is pure. Every method's barrier is along the path whose top is the lowest found by ωB97M-V, though it may start from a minimum beside that path, and every method's highest free energy is on that same path, which needn't be the lowest by the other methods. These calculations missed their check against measurements. ωB97M-V's barriers are 13 kJ/mol (17%) off on average for molecules in water, and order 49 of 53 clearly different pairs rightly, but its differences are about as far off as the measured ones are large. Against films' etch rates it's 27 kJ/mol (30%) off for Si, Ge and their compounds, and 44 (54%) too low for metals' oxides. It orders only 24 of 35 clear pairs of films rightly, and wrongly makes nitride faster than silica in dilute HF, and Ge slower than Si in H₂O₂.", "The etchant's parts start together, and the cost of bringing them together from a dilute bath is left out."], "members": [{"member": "Ge(OH)₃–OGeH₃", "note": "Associative. Its zero leaves out the coming together of HF and H₃O⁺ from a dilute bath, whose free energy is +21 kJ/mol by ωB97M-V at 1 mol/L, from three waters round each.", "ωB97M-V": 37.6, "PBE0-D3(BJ)": 38.8, "r²SCAN-D4": 31.0, "LC-ωPBE-D3(BJ)": 41.8, "ωB97M-V in C-PCM": 43.7}, {"member": "Ge(OGeH₃)(OH)₂–OGeH₃", "note": "Associative. Its zero leaves out the coming together of HF and H₃O⁺ from a dilute bath, whose free energy is +21 kJ/mol by ωB97M-V at 1 mol/L, from three waters round each.", "ωB97M-V": 27.0, "PBE0-D3(BJ)": 33.7, "r²SCAN-D4": 28.1, "LC-ωPBE-D3(BJ)": 35.8}, {"member": "Ge(OGeH₃)₂(OH)–OGeH₃", "note": "Associative. Its zero leaves out the coming together of HF and H₃O⁺ from a dilute bath, whose free energy is +21 kJ/mol by ωB97M-V at 1 mol/L, from three waters round each.", "ωB97M-V": 29.9, "PBE0-D3(BJ)": 35.8, "r²SCAN-D4": 30.9, "LC-ωPBE-D3(BJ)": 38.3, "ωB97M-V in C-PCM": 34.9}]}, {"quantity": "the path's highest free energy above the separate reactants at 25 °C, in kJ/mol", "methods_and_checks": ["Each cluster is a free molecule, whose name gives the bond that breaks after a dash, or as atoms 1 and 2 of its SMILES, and one step's rate isn't a film's etch rate. The functionals' values are def2-TZVPD single points by PySCF 2.15.1, in SMD water unless another continuum is named, on B3LYP-D4's structures, which a learned potential proposed, and with B3LYP-D4's vibrations. Any CCSD(T) is Psi4 1.11's DLPNO, with MP2's correction to the basis limit and ωB97M-V's solvation. The separate reactants are the cluster alone, and the etchant with its waters, each at 1 mol/L but for water, which is pure. Every method's barrier is along the path whose top is the lowest found by ωB97M-V, though it may start from a minimum beside that path, and every method's highest free energy is on that same path, which needn't be the lowest by the other methods. These calculations missed their check against measurements. ωB97M-V's barriers are 13 kJ/mol (17%) off on average for molecules in water, and order 49 of 53 clearly different pairs rightly, but its differences are about as far off as the measured ones are large. Against films' etch rates it's 27 kJ/mol (30%) off for Si, Ge and their compounds, and 44 (54%) too low for metals' oxides. It orders only 24 of 35 clear pairs of films rightly, and wrongly makes nitride faster than silica in dilute HF, and Ge slower than Si in H₂O₂.", "The etchant's parts start together, and the cost of bringing them together from a dilute bath is left out."], "members": [{"member": "Ge(OH)₃–OGeH₃", "ωB97M-V": 37.6, "PBE0-D3(BJ)": 38.8, "r²SCAN-D4": 31.0, "LC-ωPBE-D3(BJ)": 41.8, "ωB97M-V in C-PCM": 43.7}, {"member": "Ge(OGeH₃)(OH)₂–OGeH₃", "ωB97M-V": 27.0, "PBE0-D3(BJ)": 33.7, "r²SCAN-D4": 28.1, "LC-ωPBE-D3(BJ)": 35.8}, {"member": "Ge(OGeH₃)₂(OH)–OGeH₃", "ωB97M-V": 29.9, "PBE0-D3(BJ)": 35.8, "r²SCAN-D4": 30.9, "LC-ωPBE-D3(BJ)": 38.3, "ωB97M-V in C-PCM": 34.9}]}]}